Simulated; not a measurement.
{"property": "binding of a point defect to a dislocation", "host": "Ir", "host_structure": "fcc", "dislocation": "1/2⟨110⟩ 60° dislocation", "burgers_vector": "1/2⟨110⟩, 2.71 Å long", "line": "⟨110⟩", "glide_plane": "{111}", "defect": "interstitial Ir", "series": ["Interstitials at the 1/2⟨110⟩ 60° dislocation in Ir, by defect", "Interstitial Ir at the dislocations of Ir, by dislocation", "Interstitial Ir at the 1/2⟨110⟩ 60° dislocation in fcc elements, by host"], "definition": "The defect's energy in the perfect crystal less that at its best place found at the core, each over the same cell without it, so that a positive value means attraction. The defect is defined by the atoms added and removed, and may take any shape.", "cell": "A periodic cell of 630 atoms, 8.1 Å long along the line, has two straight dislocations of opposite sign. Each lies 24 Å from the nearest other, and the cell was strained to cancel its mean normal stresses across the line, which leaves shear stresses of up to 2.5 GPa. Like dislocations repeat every 41 Å on a glide plane, which makes a split or spread core narrower than a lone one. One dislocation takes the defect.", "method": "Plane-wave PAW DFT in our DFT code, at 0 K, with no vibrations or spin–orbit coupling. Every run has a cutoff of 330 eV (the middle of its fade, and below the program's default for many elements), with our DFT code's larger frozen core for Ir, and Gaussian smearing of 0.25 eV. PBEsol relaxed the structures, at its own lattice. The values in r²SCAN and RPBE are single points on those, scaled to each one's own volume. Each supercell's energy follows our DFT code's search for lower electronic states, magnetic ones included. The reference is a perfect supercell of 243 atoms with the same length along the line. Forces are under 0.02 eV/Å, with the atoms over 11 Å across the line from the defect held, on a 1×1×2 k-mesh that is shifted by a quarter step. Half-shifted meshes of 2×3×8 and 3×3×8 in the two cells, run from the same moments with no new search, change PBEsol's binding by +0.16 eV, which is added to each method's value. They also decide between places within 0.08 eV.", "search": "At the core the learned potential PET-MAD made 80 relaxations, from unlike hollows and other places and from random leaps. DFT relaxed 2 structures: the lowest of those. The perfect crystal was searched likewise, with 1 in DFT.", "known_errors": "This kind of calculation narrowly missed its check against measurements. r²SCAN gave 9 of 13 bindings within a factor of 1.5 (median error 18%), while H in Al, N in Fe, O in Ta and Ag in Al were 36 to 70% too weak. Differences between like cases had 13 of 16 signs right, but a median error of 53%, where 50% was allowed. That covers only the hosts Al, Fe, Ni, Cu, Ag, Ta and W. In a test with embedded-atom potentials, this cell bound a vacancy 15% more strongly in Al and 26% more strongly in Cu than a cell over twice as wide. In 5 DFT repeats, a line at least half as long again changed the binding by 0.015 eV (3%) on average. In 11 random cases, a search twice as wide and from another seed changed none by over 0.03 eV (3%). On nine bindings in Al, Cu, Mo and W, eight of them in smaller cells, r²SCAN in VASP differed by 0.012 eV (2%) on average, and by at most 0.035 eV (9%). On 27 in Al, Nb and Ta it differed by 0.029 eV (4%) on average, and most for Fe, whose moments differed too: by 0.12 eV (14%) in Ta, and by 0.23 eV in Nb, where our DFT code found no binding. In 58 tests of r²SCAN, PBEsol and RPBE on small cells, these settings gave forces within 0.5% of those at 600 eV with the default cores.", "doubts": ["Some of these results are doubtful; see the notes after them."], "binding_energy_eV": {"PBEsol": 7.6, "r²SCAN": 7.75, "RPBE": 6.98}, "agreement": "All find attraction. They span 0.77 eV, or 10% of their mean size.", "by_place": {"about": "PBEsol's binding at each unlike place that it relaxed, on the relaxations' mesh, plus the finer meshes' change of the best place's binding. So the other rows can be 0.1 eV off.", "columns": ["x from the core's middle (Å)", "y", "the clean site's volume (% over the crystal's)", "nearest atoms", "binding (eV)"], "rows": [[0.0, 1.2, 2.7, "a central Ir with 10 Ir at 2.47–2.99 Å", 7.6], [-2.8, 1.4, 4.8, "a central Ir with 8 Ir at 2.37–2.90 Å", 6.72]]}, "structures_in_PBEsol": {"about": "Of the main states. Atoms are given in Å from the middle of the defect, with z along the line, and at the core y normal to {111}. The crystal's nearest neighbours are 2.71 Å apart. An interstitial's clean site is the six nearest atoms of the clean cell.", "clean_core": {"atoms_unlike_the_crystal's_by_common_neighbour_analysis_in_2.71_ang_of_line": {"hcp": 7, "other": 3}}, "at_the_core": {"ang_from_the_core's_middle": 1.2, "side": "away from the extra half-plane (stretched)", "clean_site's_Voronoi_volume_percent_over_the_crystal's": 2.7, "nearest_atoms": "a central Ir with 10 Ir at 2.47–2.99 Å", "host_atoms_that_moved_over_0.3_bonds": 3, "moment_added_to_the_cell_muB": 0.0, "atoms": ["Ir 0.03 0.03 0.18", "Ir -1.71 -0.14 -1.58", "Ir 0.91 2.25 -0.70", "Ir 2.34 -0.11 1.05", "Ir -1.68 -0.08 1.96", "Ir -1.23 -2.30 0.00", "Ir 2.08 0.02 -1.71", "Ir 0.98 -2.29 1.23", "Ir -1.83 2.11 0.38", "Ir 0.97 -2.29 -1.45", "Ir 0.92 2.01 2.12", "Ir -1.55 2.28 -2.32", "Ir -1.20 -2.30 -2.78", "Ir -3.80 0.06 0.21", "Ir -1.19 -2.40 2.72", "Ir -0.45 0.09 -3.87", "Ir 3.22 -2.22 -0.23"]}, "in_the_perfect_crystal": {"nearest_atoms": "14 Ir at 1.07–3.01 Å from the defect's middle", "host_atoms_that_moved_over_0.3_bonds": 1, "moment_added_to_the_cell_muB": 0.0, "atoms": ["Ir 0.87 -0.61 -0.02", "Ir -0.92 0.65 0.02", "Ir -0.03 0.02 -2.67", "Ir -0.03 0.02 2.67", "Ir 1.54 2.23 0.00", "Ir -1.60 -2.19 0.00", "Ir 0.70 -2.43 1.53", "Ir 2.52 0.15 1.53", "Ir 0.70 -2.44 -1.53", "Ir 2.53 0.16 -1.54", "Ir -0.76 2.47 -1.53", "Ir -2.58 -0.10 -1.53", "Ir -0.76 2.48 1.53", "Ir -2.59 -0.12 1.54", "Ir 3.11 -2.20 0.00", "Ir -1.63 -2.24 -2.72", "Ir 1.57 2.28 2.72", "Ir -3.17 2.24 0.00", "Ir 1.57 2.28 -2.73", "Ir -1.63 -2.24 2.73"]}}, "notes_on_the_results": {"doubts": ["A self-interstitial's strain reaches much farther than those of the solutes on which the cells were tested. A dislocation with an edge component can absorb it as a step of climb, so the value is for one in each cell's length of line."]}, "run_times": ["PBEsol relaxation of the host alone in the dipole's cell, with a search for lower electronic states, in our DFT code (630 atoms): 256 s on one H200.", "a search of a defect's sites and shapes, with the learned potential PET-MAD, 2 runs (243 to 630 atoms): 581 to 899 s each on 16 vCPUs (AMD EPYC).", "PBEsol relaxation of the defect in the dipole's cell, with a search for lower electronic states, in our DFT code, 2 runs (631 atoms): 226 to 245 s each on one H100.", "PBEsol single point of the host alone in the dipole's cell, on a finer mesh, in our DFT code (630 atoms): 369 s on one H200.", "PBEsol single point of the defect in the dipole's cell, on a finer mesh, in our DFT code (631 atoms): 937 s on one H100.", "r²SCAN single point of the defect in the dipole's cell, with a search for lower electronic states, in our DFT code (631 atoms): 320 s on one H100.", "r²SCAN single point of the host alone in the dipole's cell, with a search for lower electronic states, in our DFT code (630 atoms): 294 s on one H200.", "RPBE single point of the defect in the dipole's cell, with a search for lower electronic states, in our DFT code (631 atoms): 184 s on one H100.", "RPBE single point of the host alone in the dipole's cell, with a search for lower electronic states, in our DFT code (630 atoms): 198 s on one H200.", "PBEsol relaxation of the host alone in the perfect supercell, with a search for lower electronic states, in our DFT code (243 atoms): 751 s on 16 vCPUs (AMD EPYC).", "PBEsol relaxation of the defect in the perfect supercell, with a search for lower electronic states, in our DFT code (244 atoms): 1,199 s on 16 vCPUs (Intel Xeon).", "PBEsol single point of the host alone in the perfect supercell, on a finer mesh, in our DFT code (243 atoms): 41 s on one H200.", "PBEsol single point of the defect in the perfect supercell, on a finer mesh, in our DFT code (244 atoms): 58 s on one H200.", "r²SCAN single point of the defect in the perfect supercell, with a search for lower electronic states, in our DFT code (244 atoms): 2,028 s on 16 vCPUs (AMD EPYC).", "r²SCAN single point of the host alone in the perfect supercell, with a search for lower electronic states, in our DFT code (243 atoms): 1,219 s on 16 vCPUs (AMD EPYC).", "RPBE single point of the defect in the perfect supercell, with a search for lower electronic states, in our DFT code (244 atoms): 1,229 s on 16 vCPUs (AMD EPYC).", "RPBE single point of the host alone in the perfect supercell, with a search for lower electronic states, in our DFT code (243 atoms): 890 s on 16 vCPUs (AMD EPYC)."]}